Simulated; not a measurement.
{"formula": "TiRu3P2", "space_group": "Pmc2_1", "property": "Bader charges", "method": {"name": "r²SCAN, with Bader's analysis of the density", "program": "our DFT code", "known_error": "In our tests on over 100 crystals, our DFT code's and VASP's mean charges of an element differed by 0.01 e in the median, and by about 0.3 e at most, in perchlorates, where our DFT code's match a calculation with all the electrons."}, "notes": ["Sites are numbered by element in the order of the structure's list, and are given only where an element's atoms differ by 0.05 e or more.", "A Bader charge is not an oxidation state: in a salt it's usually smaller, and in an alloy it also counts how the atoms share the space.", "Our own script averages the atoms' charges, and gives any maximum of the density on a bond between two like atoms of a non-metal or metalloid to those atoms.", "Electrons between the atoms, as in an electride, count as an atom's unless the density has a maximum there."], "values": {"mean_charges_e": {"Ti": 1.52, "Ru": -0.17, "P": -0.51}, "charges_of_unlike_sites_e": {"Ru1": -0.18, "Ru2": -0.34, "Ru3": 0.02, "P1": -0.35, "P2": -0.67}, "mean_basin_volumes_Å3": {"Ti": 9.5, "Ru": 14.8, "P": 13.3}}, "structure": {"cell": {"a": 3.75, "b": 6.813, "c": 6.288}, "sites": [["Ti", "2a", 0, 0.0867, 0], ["Ru", "2a", 0, 0.317, 0.377], ["Ru", "2b", 0.5, 0.1933, 0.6737], ["Ru", "2b", 0.5, 0.4044, 0.0586], ["P", "2a", 0, 0.3805, 0.7414], ["P", "2b", 0.5, 0.132, 0.291]], "relaxed_in": "r²SCAN", "starting_structure": "a guess, made by putting other elements into another crystal's structure, and relaxing or resizing it with learned potentials"}, "ground_state": {"method": "r²SCAN", "program": "our DFT code", "energy_above_hull_meV_per_atom": 0, "magnetic_order": "none"}, "run_times": {"this_property": ["Our DFT code, r²SCAN single point with Bader charges (12 atoms, 588 k-points): 23 s on 16 vCPUs (AMD EPYC)."]}}